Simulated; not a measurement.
{"formula": "La3AlVSe7", "space_group": "P6_3", "property": "magnetic ground state among collinear orders", "method": {"name": "r²SCAN+rVV10", "program": "dft", "known_error": "On insulators without a U in our tests, it told rightly whether a magnet has a net moment or is an antiferromagnet in 124 of 135, missed measured ordered moments by 0.4 μB on average, and gave an order to 9 of 22 that really have none. Its competing phases and elements may have used any of our builds. Put on one zero, their energies agreed within 0.13 meV per atom in nine of ten, but about one magnetic run in fifty ended in another state."}, "notes": ["The moments are spins alone, and a site's is that within a sphere whose radius is about 0.4 of its atom's shortest bond.", "Without a U, the gap in r²SCAN+rVV10 of a compound with moments on an open d shell can be several times too narrow."], "caution": "Some of these results are doubtful; see the notes after them.", "structure": {"cell": {"a": 10.468, "c": 6.445}, "sites": [["La", "6c", 0.1544, 0.3759, 0], ["Al", "2b", "1/3", "2/3", 0.4177], ["V", "2a", 0, 0, 0.315], ["Se", "2b", "1/3", "2/3", 0.7826], ["Se", "6c", 0.098, 0.2341, 0.5666], ["Se", "6c", 0.0915, 0.5684, 0.2777]], "relaxed_in": "r²SCAN+rVV10", "starting_structure": "a guess, made by putting other elements into another crystal's structure, and relaxing or resizing it with learned potentials"}, "values": {"magnetic_order": "antiferromagnetic", "kind_of_order_is_decided_in_this_method": true, "net_moment_μB_per_formula_unit": 0.0, "site_moments_μB": {"V": [2.36, -2.36]}, "list_of_orders": [{"order": "spins opposed in all of the V–V pairs at 3.27 Å and 2/3 at 10.41 Å", "energy_meV_per_magnetic_atom": -104}, {"order": "the ground state's order (spins opposed in all of the V–V pairs at 3.27 Å and none at 10.41 Å)", "energy_meV_per_magnetic_atom": -104}, {"order": "spins opposed in half of the V–V pairs at 3.27 Å and 2/3 at 10.41 Å", "energy_meV_per_magnetic_atom": -59}, {"order": "spins opposed in half of the V–V pairs at 3.27 Å and none at 10.41 Å", "energy_meV_per_magnetic_atom": -59}, {"order": "parallel spins", "energy_meV_per_magnetic_atom": 0}]}, "ground_state": {"method": "r²SCAN+rVV10", "program": "dft", "energy_above_hull_meV_per_atom": 0}, "notes_on_the_results": {"notes": ["By their coarse meshes of k-points, the list's energies can be several meV off.", "Spins are opposed in all of the V–V pairs at 3.22 Å. The spins form alternating (001) layers, 3.2 Å apart.", "This is the lowest state found from seven collinear starts. The list's distances and energies, per V, are from rougher runs with fewer k-points, on the structure relaxed from parallel spins. With the two compared states relaxed and with the full k-points, this state lies 109 meV per V below parallel spins. The list leaves out further states, from +0.1 up."]}}